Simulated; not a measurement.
{"material": "P4/mmm TaRu(110) on R-3m Ba₃P₂O₈(01-15)", "family": "metals on semiconductors and insulators", "design": {"substrate": "Ba3P2O8", "film": "TaRu", "fit": 1}, "method": "One abrupt interface between two stoichiometric slabs in vacuum, at 0 K, with the film strained to the substrate. Indices are on the axes of each space group's standard setting. Each crystal was relaxed beforehand in r²SCAN+rVV10 in VASP. The learned potential PET-MAD ranked its faces and endings, and with D3 chose the arrangement, and but for magnetic metals and some other magnets set the film's thinning and inner displacements and each slab's far face, which DFT holds as they are. r²SCAN+rVV10 in our DFT code (PAW, 480 eV, dipole correction) relaxed up to 6 Å on each side of the interface, and the same atoms of each slab alone, for up to three pairs of endings. The values are those of the pair with the highest work of separation less the cost of its two cuts, which is the potential's less what the bare slabs gain in DFT. Band edges are those of the unstrained bulk crystals in HSE06, plus any spin–orbit shift from r²SCAN in VASP, lined up by the atoms' potentials in each slab's middle, and followed to the interface along any field there.", "check_against_measurements": {"summary": "The barriers were compared with published measurements on 249 pairs, whatever face was measured and with a pair's two barriers related by its measured gap, and were 0.45 eV off for electrons and 0.53 for holes (root mean square), with the largest misses on wide gaps. Their differences between two substrates under one metal beat predicting none, though for electrons only narrowly without the gaps of over 5 eV, but those between two metals on one substrate didn't: they were 0.44 eV off against 0.38, though 70% of those measured at 0.2 eV or more had the right sign. The works were compared with those of 62 pairs, mostly from liquid drops on ceramics or glass and then raised by 28% (the median by which the solid metals' calculated surface energies exceed their liquids' measured surface tensions), and were 0.76 J/m² too high on average, most of all on nitrides, SiC and diamond, and their differences were worse than predicting none (1.04 against 0.54 J/m²). The dipole is unchecked. Where two metals' barriers were calculated to differ by 0.65 eV or more, the measured difference was typically a third of that, so a ranking of metals is the calculation's, and may not hold in real contacts. The 25 electron barriers that were calculated at 0.6 eV or less, with 1.5 eV or more for holes, were 0.5 eV too low on average. About a fifth of the library was added after this comparison: most of its magnets, ordered alloys and semimetals, every crystal of over 24 atoms, and those with Pr, Nd or a noble gas. Eleven electron barriers with those metals, seven of them Cr's, were then 0.77 eV off, or 0.43 without Cr on BN, which was 2.2 eV too low. Three more were stopped unfinished.", "properties": {"electron barrier": {"bar": "missed, with an error in a change of substrate of 0.63 eV, against a bar of 0.40 and 1.31 for predicting no change", "least_change_taken_as_resolved": "0.65 eV"}, "hole barrier": {"bar": "missed, with an error in a change of substrate of 0.80 eV, against a bar of 0.40 and 1.71 for predicting no change", "least_change_taken_as_resolved": "0.8 eV"}}, "failed": {"a barrier's change between two metals on one substrate": "an error of 0.44 eV, against a bar of 0.40 and 0.38 for predicting no change", "work of separation": "an error in a change of 1.04 J/m², against a bar of 0.45 and 0.54 for predicting no change"}}, "known_limit": "Against measurements of liquid metals on crystals with a gap, this method's works of separation did worse than predicting no change. They are those of ideal, clean faces, and can be many times the measured ones, above all on diamond, SiC and nitrides. Our DFT code often warns that a k-mesh, which is shifted off Γ, lacks the crystal's symmetry. For 107 bulk crystals with that warning, the HSE06 gaps were within 0.1 eV of VASP's. Its effect on the slabs is untested.", "warnings": ["Nothing tests how far the two crystals would react in time, or whether this interface could be grown. Other faces, endings or oxygen contents can give very different values."], "substrate": {"formula": "Ba3P2O8", "space_group": "R-3m", "lattice_lengths_A": [5.575, 5.575, 20.902], "face": "(01-15)", "cells_in_the_ending": 1, "outer_planes_before_relaxing": "O₃, O at 0.6 Å, Ba₃P₂ at 1.0 Å, O at 1.5 Å", "on_the_relaxed_bare_face": "each element's outermost atom lies at a depth of 0.0 Å for O, 0.9 Å for Ba and 0.9 Å for P", "hse06_gap_eV": 7.06, "r2scan_rvv10_gap_without_spin_orbit_coupling_eV": 5.98, "spin_orbit_coupling_included": true, "bare_ionisation_energy_eV": 7.41, "bare_electron_affinity_eV": 0.35}, "film": {"formula": "TaRu", "space_group": "P4/mmm", "lattice_lengths_A": [3.042, 3.042, 3.378], "face": "(110)", "cells_in_the_ending": 1, "outer_planes_before_relaxing": "TaRu, TaRu at 2.2 Å", "on_the_relaxed_bare_face": "each element's outermost atom lies at a depth of 0.0 Å for Ta and 0.2 Å for Ru", "note": "The lattice lengths are the unstrained crystal's, and the bare levels the strained film's.", "bare_work_function_eV": 4.68}, "fit": "4 cells of TaRu(110) on 1 of Ba₃P₂O₈(01-15), with [1-1-1] along [2-1-10], in 59.3 Å² and 126 atoms; the film is strained by +2.2% and −0.1% in the plane and −1.2% along its normal", "values": {"electron_barrier_eV": 1.9, "hole_barrier_eV": 5.15, "work_of_separation_J_per_m2": 1.49, "shortest_distance_across_A": 2.11, "interface_dipole_eV": 2.43}, "standard_errors": {}, "definitions": {"electron_barrier_eV": "The substrate's conduction edge less the Fermi level.", "hole_barrier_eV": "The Fermi level less the substrate's valence edge.", "work_of_separation_J_per_m2": "The energy to part the interface into two relaxed slabs, with the film still strained.", "shortest_distance_across_A": "The shortest distance between an atom of the substrate and one of the film.", "interface_dipole_eV": "How far joining raises the film's levels against the substrate's, from where a common vacuum level puts them."}, "search": ["the learned potential PET-MAD, with D3's dispersion, relaxed 32 placings, and has a work of separation of 1.78 J/m² for this one", "Ba₃P₂O₈ ends, before relaxing and in one cell of its face, in O₃, O at 0.6 Å, Ba₃P₂ at 1.0 Å, O at 1.5 Å", "TaRu ends, before relaxing and in one cell of its face, in TaRu, TaRu at 2.2 Å"], "other_endings": [], "bonding": "shortest distance across 2.11 Å (Ta–O, the film's atom first); contacts within 1.17 times their covalent radii and 0.7 Å of both atoms' shortest: Ta–O 5.1 per nm² at 2.11–2.30 Å, Ru–O 1.7 per nm² at 2.32 Å, Ru–Ba 3.4 per nm² at 3.11–3.33 Å, Ta–Ba 1.7 per nm² at 4.01 Å", "structure": {"cell_A": [[5.575, 0.0, 0.0], [-2.788, 10.644, 0.0], [0.0, 0.0, 44.8]], "symbols": "O O O O Ba P Ba P Ba O O O O O O O O Ba P Ba P Ba O O O O O O O O Ba P Ba P Ba O O O O O O O O Ba P Ba P Ba O O O O O O O O Ba P Ba P Ba O O O O O O O O Ba P Ba P Ba O O O O Ta Ru Ta Ru Ta Ru Ta Ru Ta Ru Ta Ru Ta Ru Ta Ru Ta Ru Ta Ru Ta Ru Ta Ru Ta Ru Ta Ru Ta Ru Ta Ru Ta Ru Ta Ru Ta Ru Ta Ru Ta Ru Ta Ru Ta Ru Ta Ru", "substrate_atoms": 78, "positions_from_the_learned_potential_A": [[0.42, 1.7, 7.06], [1.26, 5.2, 7.16], [-1.33, 5.09, 7.3], [2.86, 9.87, 7.68], [0.06, 9.55, 8.21], [-0.0, 5.35, 8.02], [2.61, 3.12, 7.99], [0.13, 0.71, 8.18], [2.8, 7.08, 8.23], [-0.02, 6.86, 8.48], [4.36, 1.03, 8.91], [1.3, 0.86, 9.21], [0.11, 4.44, 9.27], [2.8, 5.55, 10.3], [-1.51, 8.72, 10.33], [1.53, 8.73, 10.3], [2.79, 3.06, 10.78], [-0.02, 2.57, 11.07], [2.8, 8.92, 11.19], [0.0, 6.67, 11.27], [2.79, 4.49, 11.41], [2.78, 0.22, 11.49], [2.78, 10.37, 11.74], [1.53, 4.66, 12.3], [4.05, 4.66, 12.3], [2.79, 7.92, 12.34], [-0.0, 9.11, 13.42], [4.05, 1.72, 13.46], [1.53, 1.72, 13.46], [0.0, 6.66, 14.03], [2.79, 6.19, 14.33], [2.79, 1.93, 14.34], [2.79, 10.34, 14.46], [0.0, 8.11, 14.58], [-0.0, 3.84, 14.59], [2.79, 3.37, 14.89], [-1.26, 8.31, 15.46], [1.26, 8.31, 15.46], [2.79, 0.92, 15.5], [-0.0, 2.12, 16.58], [1.26, 5.37, 16.63], [-1.26, 5.37, 16.63], [2.79, 10.31, 17.19], [0.0, 9.84, 17.5], [0.0, 5.58, 17.5], [2.79, 3.34, 17.62], [-0.0, 1.11, 17.74], [2.79, 7.49, 17.75], [-0.0, 7.02, 18.05], [4.32, 1.32, 18.62], [1.26, 1.32, 18.62], [0.0, 4.57, 18.66], [2.79, 5.77, 19.74], [-1.53, 9.02, 19.79], [1.53, 9.02, 19.79], [2.77, 3.3, 20.38], [-0.01, 2.87, 20.56], [2.79, 9.26, 20.65], [-0.01, 6.93, 20.67], [2.78, 4.76, 20.9], [2.79, 0.51, 20.86], [0.0, 0.08, 21.17], [1.53, 4.95, 21.79], [4.04, 4.96, 21.78], [2.81, 8.32, 21.87], [0.25, 9.48, 23.2], [4.09, 2.16, 22.97], [1.61, 1.92, 23.27], [-0.16, 6.98, 23.42], [2.78, 6.49, 23.77], [2.93, 2.25, 23.97], [2.69, 10.55, 23.87], [-0.07, 8.33, 24.16], [0.04, 4.18, 24.06], [2.83, 3.71, 24.56], [-1.43, 8.65, 24.85], [1.04, 8.12, 25.24], [3.28, 1.3, 25.15], [0.25, 10.5, 37.74], [3.73, 2.53, 37.56], [-1.5, 9.17, 35.62], [1.98, 1.19, 35.51], [0.24, 10.5, 33.42], [-2.55, 10.5, 33.41], [-1.74, 9.07, 31.26], [1.94, 1.2, 31.28], [0.09, 10.55, 29.05], [-2.69, 10.57, 29.14], [-1.77, 8.98, 26.95], [1.76, 1.13, 27.02], [0.95, 2.52, 37.74], [1.64, 5.19, 37.56], [4.77, 1.19, 35.62], [-0.11, 3.85, 35.51], [0.94, 2.52, 33.42], [3.73, 2.52, 33.41], [4.75, 1.22, 31.28], [-0.02, 3.83, 31.28], [0.99, 2.52, 29.03], [3.77, 2.5, 29.08], [4.67, 1.27, 26.9], [0.09, 3.85, 27.13], [-1.14, 5.18, 37.74], [-0.45, 7.85, 37.56], [2.68, 3.85, 35.62], [3.38, 6.51, 35.51], [-1.15, 5.18, 33.42], [1.64, 5.18, 33.41], [2.75, 3.82, 31.29], [3.59, 6.34, 31.29], [-0.82, 5.24, 29.11], [1.98, 4.99, 29.14], [2.78, 3.99, 26.75], [3.76, 6.29, 27.13], [2.34, 7.84, 37.74], [-2.54, 10.51, 37.56], [0.59, 6.51, 35.62], [1.29, 9.17, 35.51], [2.33, 7.84, 33.42], [-0.46, 7.84, 33.41], [0.8, 6.62, 31.22], [1.07, 9.36, 31.27], [2.16, 7.75, 29.06], [-0.65, 8.07, 29.15], [0.88, 6.59, 26.94], [1.17, 9.41, 27.12]], "relaxed_positions_A": [[0.42, 1.7, 7.06], [1.26, 5.2, 7.16], [-1.33, 5.09, 7.3], [2.86, 9.87, 7.68], [0.06, 9.55, 8.21], [-0.0, 5.35, 8.02], [2.61, 3.12, 7.99], [0.13, 0.71, 8.18], [2.8, 7.08, 8.23], [-0.02, 6.86, 8.48], [4.36, 1.03, 8.91], [1.3, 0.86, 9.21], [0.11, 4.44, 9.27], [2.8, 5.55, 10.3], [-1.51, 8.72, 10.33], [1.53, 8.73, 10.3], [2.79, 3.06, 10.78], [-0.02, 2.57, 11.07], [2.8, 8.92, 11.19], [0.0, 6.67, 11.27], [2.79, 4.49, 11.41], [2.78, 0.22, 11.49], [2.78, 10.37, 11.74], [1.53, 4.66, 12.3], [4.05, 4.66, 12.3], [2.79, 7.92, 12.34], [0.0, 9.11, 13.42], [4.05, 1.72, 13.46], [1.53, 1.72, 13.46], [0.0, 6.66, 14.03], [2.79, 6.19, 14.33], [2.79, 1.93, 14.34], [2.79, 10.34, 14.46], [0.0, 8.11, 14.58], [0.0, 3.84, 14.59], [2.79, 3.37, 14.89], [-1.26, 8.31, 15.46], [1.26, 8.31, 15.46], [2.79, 0.92, 15.5], [0.0, 2.12, 16.58], [1.26, 5.37, 16.63], [-1.26, 5.37, 16.63], [2.79, 10.31, 17.19], [0.0, 9.84, 17.5], [0.0, 5.58, 17.5], [2.79, 3.34, 17.62], [0.0, 1.11, 17.74], [2.79, 7.49, 17.75], [0.0, 7.02, 18.05], [4.32, 1.32, 18.62], [1.26, 1.32, 18.62], [0.0, 4.57, 18.66], [2.79, 5.77, 19.74], [-1.53, 9.02, 19.79], [1.53, 9.02, 19.79], [2.79, 3.31, 20.36], [0.0, 2.88, 20.66], [2.79, 9.25, 20.65], [0.01, 6.99, 20.8], [2.8, 4.77, 20.91], [2.79, 0.52, 20.9], [0.0, 0.08, 21.15], [1.54, 4.95, 21.8], [4.06, 4.96, 21.78], [2.79, 8.29, 21.85], [-0.01, 9.38, 22.82], [4.15, 2.11, 22.98], [1.67, 1.85, 23.21], [-0.06, 6.94, 23.51], [2.82, 6.5, 23.96], [2.97, 2.14, 23.98], [2.76, 10.5, 23.81], [0.01, 8.41, 24.01], [0.08, 4.12, 24.12], [2.85, 3.55, 24.63], [-1.27, 8.68, 24.87], [1.27, 8.58, 24.85], [3.28, 1.09, 25.09], [0.23, 10.21, 37.78], [3.71, 2.23, 37.61], [-1.51, 8.88, 35.66], [1.97, 0.9, 35.55], [0.23, 10.21, 33.47], [-2.56, 10.21, 33.45], [-1.69, 8.83, 31.3], [1.95, 0.9, 31.32], [0.16, 10.24, 29.03], [-2.64, 10.32, 29.2], [-1.64, 8.79, 26.94], [1.7, 0.87, 27.08], [0.93, 2.22, 37.78], [1.62, 4.9, 37.61], [4.76, 0.89, 35.66], [-0.12, 3.56, 35.55], [0.92, 2.22, 33.47], [3.71, 2.22, 33.45], [4.74, 0.92, 31.31], [-0.05, 3.5, 31.33], [0.98, 2.23, 29.09], [3.74, 2.19, 29.14], [4.68, 1.02, 26.91], [0.01, 3.54, 27.17], [-1.16, 4.88, 37.78], [-0.47, 7.56, 37.61], [2.67, 3.56, 35.66], [3.36, 6.22, 35.55], [-1.17, 4.89, 33.47], [1.62, 4.89, 33.45], [2.74, 3.52, 31.35], [3.52, 6.07, 31.36], [-1.01, 4.93, 29.21], [1.87, 4.7, 29.25], [2.76, 3.75, 26.84], [3.48, 6.12, 27.2], [2.32, 7.55, 37.78], [-2.56, 10.22, 37.61], [0.58, 6.22, 35.66], [1.27, 8.88, 35.55], [2.32, 7.55, 33.47], [-0.47, 7.55, 33.45], [0.71, 6.3, 31.25], [1.07, 9.09, 31.3], [2.24, 7.54, 29.27], [-0.61, 7.79, 29.18], [0.76, 6.17, 27.39], [1.45, 9.08, 27.11]], "largest_force_eV_per_A": 0.068}, "run_times": ["structure search with the learned potential PET-MAD and D3 (126 atoms): 405 s on 16 vCPUs (AMD EPYC).", "r²SCAN+rVV10 potentials and edges of a bulk crystal in our DFT code (13 atoms): 5 s on 16 vCPUs (AMD EPYC).", "HSE06 band edges of a bulk crystal in our DFT code (13 atoms): 21 s on 16 vCPUs (Intel Xeon).", "r²SCAN+rVV10 relaxation of a slab in our DFT code, 4 runs (48 to 126 atoms): 63 to 992 s each on 16 vCPUs (AMD EPYC, Intel Xeon).", "r²SCAN+rVV10 single point of a slab in our DFT code, 3 runs (48 to 126 atoms): 43 to 679 s each on 16 vCPUs (AMD EPYC, Intel Xeon)."]}